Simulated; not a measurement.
{"formula": "Y3Mg3CuGe2", "space_group": "P-62m", "property": "Bader charges", "method": {"name": "r²SCAN, with Bader's analysis of the density", "program": "our DFT code", "known_error": "In our tests on over 100 crystals, our DFT code's and VASP's mean charges of an element differed by 0.01 e in the median, and by about 0.3 e at most, in perchlorates, where our DFT code's match a calculation with all the electrons."}, "notes": ["A Bader charge is not an oxidation state: in a salt it's usually smaller, and in an alloy it also counts how the atoms share the space.", "Our own script averages the atoms' charges, and gives any maximum of the density on a bond between two like atoms of a non-metal or metalloid to those atoms.", "Electrons between the atoms, as in an electride, count as an atom's unless the density has a maximum there."], "structure": {"cell": {"a": 7.219, "c": 4.284}, "sites": [["Y", "3f", 0.4137, 0, 0], ["Mg", "3g", 0.7594, 0, 0.5], ["Cu", "1a", 0, 0, 0], ["Ge", "2d", "1/3", "2/3", 0.5]], "relaxed_in": "r²SCAN", "starting_structure": "a guess, made by putting other elements into another crystal's structure, and relaxing or resizing it with learned potentials"}, "values": {"mean_charges_e": {"Y": 1.54, "Mg": 1.4, "Cu": -3.54, "Ge": -2.64}, "mean_basin_volumes_Å3": {"Y": 17.6, "Mg": 7.6, "Cu": 43.1, "Ge": 37.4}}, "ground_state": {"method": "r²SCAN", "program": "our DFT code", "energy_above_hull_meV_per_atom": 0, "magnetic_order": "none"}, "run_times": {"this_property": ["Our DFT code, r²SCAN single point with Bader charges (9 atoms, 588 k-points): 30 s on 4 vCPUs (AMD EPYC)."]}}